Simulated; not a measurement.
{"material": "P-3m1 Cs₂PtC₂(10-10) on P6₃/mmc Al₅C₃N(0001)", "family": "junctions of semiconductors and insulators", "design": {"substrate": "Al5C3N", "film": "Cs2PtC2", "fit": 1}, "method": "One abrupt interface between two stoichiometric slabs in vacuum, at 0 K, with the film strained to the substrate. Indices are on the axes of each space group's standard setting. Each crystal was relaxed beforehand in r²SCAN+rVV10 in VASP. The learned potential PET-MAD ranked its faces and endings, and with D3 chose the arrangement, and but for magnetic metals and some other magnets set the film's thinning and inner displacements and each slab's far face, which DFT holds as they are. r²SCAN+rVV10 in our DFT code (PAW, 480 eV, dipole correction) relaxed up to 6 Å on each side of the interface, and the same atoms of each slab alone, for up to three pairs of endings. The values are those of the pair with the highest work of separation less the cost of its two cuts, which is the potential's less what the bare slabs gain in DFT. Band edges are those of the unstrained bulk crystals in HSE06, plus any spin–orbit shift from r²SCAN in VASP, lined up by the atoms' potentials in each slab's middle, and followed to the interface along any field there.", "check_against_measurements": {"summary": "The valence offsets were compared with published measurements on 103 pairs, whatever face was measured, and the conduction offsets on 40, many of them derived from measured gaps. They were 0.91 and 0.93 eV off (root mean square). Half of the valence offsets were within 0.38 eV, but 19 missed by over 1 eV, and the worst by 3.9 eV. Sorted afterwards, those with a face that is said to be made neutral by a partly filled plane, or with a warning of a field, did no better than predicting no change, and those with a gap of over 6 eV were about 1.2 eV off. The work and the dipole are unchecked. About a fifth of the library was added after this comparison: most of its magnets, ordered alloys and semimetals, every crystal of over 24 atoms, and those with Pr, Nd or a noble gas.", "properties": {"valence offset": {"bar": "missed, with a mean error in a change of 0.92 eV, against a bar of 0.35 and 1.76 for predicting no change", "least_change_taken_as_resolved": "0.95 eV"}, "conduction offset": {"bar": "missed, with a mean error in a change of 0.70 eV, against a bar of 0.35 and 1.42 for predicting no change", "least_change_taken_as_resolved": "0.95 eV"}}}, "warnings": ["Nothing tests how far the two crystals would react in time, or whether this interface could be grown. Other faces, endings or oxygen contents can give very different values."], "caution": "Some of these results are doubtful; see the notes after them.", "substrate": {"formula": "Al5C3N", "space_group": "P6_3/mmc", "lattice_lengths_A": [3.322, 3.322, 20.757], "face": "(0001)", "cells_in_the_ending": 1, "outer_planes_before_relaxing": "AlN, AlC at 2.1 Å", "on_the_relaxed_bare_face": "each element's outermost atom lies at a depth of 0.0 Å for N, 0.1 Å for Al and 2.3 Å for C", "hse06_gap_eV": 2.3, "r2scan_rvv10_gap_without_spin_orbit_coupling_eV": 1.8, "spin_orbit_coupling_included": false, "bare_ionisation_energy_eV": 5.27, "bare_electron_affinity_eV": 2.97}, "film": {"formula": "Cs2PtC2", "space_group": "P-3m1", "lattice_lengths_A": [5.638, 5.638, 5.199], "face": "(10-10)", "cells_in_the_ending": 1, "outer_planes_before_relaxing": "Cs, PtC₂ at 1.6 Å", "on_the_relaxed_bare_face": "each element's outermost atom lies at a depth of 0.0 Å for Cs, 1.5 Å for Pt and 1.5 Å for C", "note": "The lattice lengths are the unstrained crystal's, and the bare levels the strained film's.", "hse06_gap_eV": 1.51, "r2scan_rvv10_gap_without_spin_orbit_coupling_eV": 1.31, "spin_orbit_coupling_included": true, "bare_ionisation_energy_eV": 1.76, "bare_electron_affinity_eV": 0.25}, "fit": "2 cells of Cs₂PtC₂(10-10) on 6 of Al₅C₃N(0001), with [1-210] along [1-100], in 57.4 Å² and 158 atoms; the film is strained by +2.1% and −4.1% in the plane and +0.4% along its normal", "values": {"valence_offset_eV": 2.72, "conduction_offset_eV": 1.93, "work_of_separation_J_per_m2": 0.22, "shortest_distance_across_A": 3.62, "interface_dipole_eV": -0.79, "alignment": "a broken gap (type III), with the lower conduction edge in Al₅C₃N and the higher valence edge in Cs₂PtC₂"}, "standard_errors": {"valence_offset_eV": 0.23, "conduction_offset_eV": 0.23, "interface_dipole_eV": 0.23, "shortest_distance_across_A": 0.08}, "definitions": {"valence_offset_eV": "The film's valence edge less the substrate's.", "conduction_offset_eV": "The film's conduction edge less the substrate's.", "work_of_separation_J_per_m2": "The energy to part the interface into two relaxed slabs, with the film still strained.", "shortest_distance_across_A": "The shortest distance between an atom of the substrate and one of the film.", "interface_dipole_eV": "How far joining raises the film's levels against the substrate's, from where a common vacuum level puts them.", "standard_errors": "Rough allowances for tied endings, a field in a slab, charge in r²SCAN's bands or a semimetal's gap on the k-mesh. They aren't statistical, and leave out the method's own error."}, "search": ["the learned potential PET-MAD, with D3's dispersion, relaxed 32 placings of 2 pairs of endings, and has a work of separation of 0.38 J/m² for this one", "Al₅C₃N ends, before relaxing and in one cell of its face, in AlN, AlC at 2.1 Å", "Cs₂PtC₂ ends, before relaxing and in one cell of its face, in Cs, PtC₂ at 1.6 Å"], "other_endings": ["in the same DFT with Al₅C₃N ending in AlC, Al at 2.2 Å, which ranks 0.00 J/m² behind: valence offset +2.48 eV, conduction offset +1.70 eV, dipole −0.58 eV and work of separation 0.22 J/m², with a bare ionisation energy of 4.83 eV for Al₅C₃N and Cs–Al nearest across (its joined cell's furthest atom, of Cs, moved 0.47 Å; less sure, for a field in a slab, charge in r²SCAN's own bands and a rearranged bare slab)", "another pair of endings ties with the first, in this ranking or in the potential's alone, so its values could have come first"], "bonding": "shortest distance across 3.62 Å (Cs–Al, the film's atom first); contacts within 1.17 times their covalent radii and 0.7 Å of both atoms' shortest: Cs–Al 7.0 per nm² at 3.62–4.06 Å", "structure": {"cell_A": [[0.0, 5.754, 0.0], [-9.967, 0.0, 0.0], [0.0, 0.0, 60.48]], "symbols": "Al C Al C Al C Al Al N Al C Al C Al C Al Al N Al C Al C Al C Al Al N Al C Al C Al C Al Al N Al C Al C Al C Al Al N Al C Al C Al C Al Al N Al C Al C Al C Al Al N Al C Al C Al C Al Al N Al C Al C Al C Al Al N Al C Al C Al C Al Al N Al C Al C Al C Al Al N Al C Al C Al C Al Al N Cs Pt C C Cs Cs Pt C C Cs Cs Pt C C Cs Cs Pt C C Cs Cs Pt C C Cs Cs Pt C C Cs Cs Pt C C Cs Cs Pt C C Cs Cs Pt C C Cs Cs Pt C C Cs", "substrate_atoms": 108, "positions_from_the_learned_potential_A": [[-6.65, 5.75, 7.7], [-6.64, 1.92, 7.94], [-6.64, 1.92, 9.89], [-6.64, 5.75, 10.89], [-4.98, 0.96, 11.88], [-4.98, 0.96, 13.79], [-6.64, 0.0, 14.08], [-4.98, 0.96, 16.07], [-6.64, 0.0, 16.07], [-6.64, 0.0, 18.06], [-4.98, 0.96, 18.36], [-4.98, 0.96, 20.27], [-6.64, 0.0, 21.26], [-6.64, 1.92, 22.24], [-6.64, 1.92, 24.16], [-6.64, 5.75, 24.44], [-6.64, 1.91, 26.31], [-6.64, 5.74, 26.52], [-8.31, 2.88, 7.7], [-8.31, 4.79, 7.94], [-8.3, 4.79, 9.89], [-8.3, 2.88, 10.89], [-6.64, 3.83, 11.88], [-6.64, 3.84, 13.79], [-8.31, 2.88, 14.08], [-6.64, 3.84, 16.07], [-8.31, 2.88, 16.07], [-8.31, 2.88, 18.06], [-6.64, 3.84, 18.36], [-6.64, 3.84, 20.27], [-8.31, 2.88, 21.26], [-8.31, 4.79, 22.23], [-8.31, 4.8, 24.16], [-8.3, 2.88, 24.45], [-8.31, 4.8, 26.31], [-8.29, 2.88, 26.52], [-3.32, 5.75, 7.7], [-3.32, 1.92, 7.94], [-3.32, 1.92, 9.89], [-3.32, 5.75, 10.89], [-1.66, 0.96, 11.88], [-1.66, 0.96, 13.79], [-3.32, -0.0, 14.08], [-1.66, 0.96, 16.07], [-3.32, -0.0, 16.07], [-3.32, -0.0, 18.06], [-1.66, 0.96, 18.36], [-1.66, 0.96, 20.27], [-3.32, -0.0, 21.26], [-3.32, 1.92, 22.23], [-3.32, 1.93, 24.16], [-3.32, 0.01, 24.43], [-3.32, 1.92, 26.34], [-3.31, 0.0, 26.51], [-4.98, 2.88, 7.7], [-4.98, 4.79, 7.94], [-4.98, 4.79, 9.89], [-4.98, 2.88, 10.89], [-3.32, 3.83, 11.88], [-3.32, 3.84, 13.79], [-4.98, 2.88, 14.08], [-3.32, 3.84, 16.07], [-4.98, 2.88, 16.07], [-4.98, 2.88, 18.06], [-3.32, 3.84, 18.36], [-3.32, 3.84, 20.27], [-4.98, 2.88, 21.26], [-4.98, 4.79, 22.23], [-4.98, 4.8, 24.16], [-4.98, 2.88, 24.45], [-4.97, 4.8, 26.31], [-4.99, 2.88, 26.52], [-0.0, 5.75, 7.7], [-0.0, 1.92, 7.94], [-9.96, 1.92, 9.89], [-9.97, 5.75, 10.89], [-8.31, 0.96, 11.88], [-8.31, 0.96, 13.79], [0.0, 0.0, 14.08], [-8.31, 0.96, 16.07], [0.0, 0.0, 16.07], [0.0, 0.0, 18.06], [-8.31, 0.96, 18.36], [-8.31, 0.96, 20.27], [0.0, 0.0, 21.26], [-9.96, 1.92, 22.23], [-9.96, 1.93, 24.16], [-9.96, 0.01, 24.43], [-9.96, 1.92, 26.34], [-0.0, 0.0, 26.51], [-1.66, 2.88, 7.7], [-1.66, 4.79, 7.94], [-1.66, 4.79, 9.89], [-1.66, 2.88, 10.89], [-9.97, 3.83, 11.88], [-0.0, 3.84, 13.79], [-1.66, 2.88, 14.08], [-0.0, 3.84, 16.07], [-1.66, 2.88, 16.07], [-1.66, 2.88, 18.06], [-0.0, 3.84, 18.36], [-0.0, 3.84, 20.27], [-1.66, 2.88, 21.26], [-1.66, 4.79, 22.23], [-1.66, 4.8, 24.15], [-1.66, 2.88, 24.44], [-1.66, 4.8, 26.26], [-1.66, 2.89, 26.51], [-8.59, 4.27, 52.78], [-5.57, 1.39, 51.25], [-8.68, 1.39, 51.19], [-7.43, 1.39, 51.24], [-6.45, 4.27, 49.53], [-8.59, 1.4, 47.95], [-5.03, 4.28, 46.32], [-8.14, 4.27, 46.32], [-6.9, 4.28, 46.31], [-6.45, 1.4, 44.69], [-8.59, 4.28, 43.05], [-5.03, 1.4, 41.42], [-8.14, 1.4, 41.42], [-6.9, 1.41, 41.41], [-6.45, 4.28, 39.79], [-8.59, 1.4, 38.14], [-5.03, 4.28, 36.52], [-8.14, 4.27, 36.52], [-6.9, 4.28, 36.51], [-6.46, 1.37, 34.81], [-8.68, 4.16, 33.23], [-4.48, 1.47, 31.6], [-7.59, 0.92, 31.61], [-6.33, 0.94, 31.61], [-6.62, 3.76, 29.71], [-3.6, 4.27, 52.78], [-0.58, 1.39, 51.25], [-3.7, 1.39, 51.19], [-2.45, 1.39, 51.24], [-1.46, 4.27, 49.53], [-3.6, 1.4, 47.95], [-0.05, 4.28, 46.32], [-3.16, 4.27, 46.32], [-1.92, 4.28, 46.31], [-1.47, 1.4, 44.69], [-3.6, 4.28, 43.05], [-0.05, 1.4, 41.42], [-3.16, 1.4, 41.42], [-1.92, 1.41, 41.41], [-1.47, 4.28, 39.79], [-3.6, 1.4, 38.14], [-0.05, 4.28, 36.52], [-3.16, 4.27, 36.52], [-1.92, 4.28, 36.51], [-1.48, 1.45, 34.81], [-3.71, 4.42, 33.25], [-9.47, 1.36, 31.64], [-2.61, 1.91, 31.61], [-1.35, 1.89, 31.64], [-1.65, 4.84, 29.77]], "relaxed_positions_A": [[-6.65, 5.75, 7.7], [-6.64, 1.92, 7.94], [-6.64, 1.92, 9.89], [-6.64, 5.75, 10.89], [-4.98, 0.96, 11.88], [-4.98, 0.96, 13.79], [-6.64, 0.0, 14.08], [-4.98, 0.96, 16.07], [-6.64, 0.0, 16.07], [-6.64, 0.0, 18.06], [-4.98, 0.96, 18.36], [-4.98, 0.96, 20.27], [-6.64, 0.0, 21.26], [-6.64, 1.92, 22.25], [-6.64, 1.91, 24.18], [-6.64, 5.75, 24.47], [-6.64, 1.91, 26.36], [-6.64, 5.74, 26.51], [-8.31, 2.88, 7.7], [-8.31, 4.79, 7.94], [-8.3, 4.79, 9.89], [-8.3, 2.88, 10.89], [-6.64, 3.83, 11.88], [-6.64, 3.84, 13.79], [-8.31, 2.88, 14.08], [-6.64, 3.84, 16.07], [-8.31, 2.88, 16.07], [-8.31, 2.88, 18.06], [-6.64, 3.84, 18.36], [-6.64, 3.84, 20.27], [-8.31, 2.88, 21.26], [-8.31, 4.79, 22.25], [-8.31, 4.79, 24.17], [-8.31, 2.87, 24.48], [-8.31, 4.8, 26.35], [-8.3, 2.88, 26.52], [-3.32, 5.75, 7.7], [-3.32, 1.92, 7.94], [-3.32, 1.92, 9.89], [-3.32, 5.75, 10.89], [-1.66, 0.96, 11.88], [-1.66, 0.96, 13.79], [-3.32, 0.0, 14.08], [-1.66, 0.96, 16.07], [-3.32, 0.0, 16.07], [-3.32, 0.0, 18.06], [-1.66, 0.96, 18.36], [-1.66, 0.96, 20.27], [-3.32, 0.0, 21.26], [-3.32, 1.92, 22.25], [-3.32, 1.92, 24.17], [-3.32, 0.0, 24.47], [-3.32, 1.92, 26.39], [-3.32, -0.0, 26.51], [-4.98, 2.88, 7.7], [-4.98, 4.79, 7.94], [-4.98, 4.79, 9.89], [-4.98, 2.88, 10.89], [-3.32, 3.83, 11.88], [-3.32, 3.84, 13.79], [-4.98, 2.88, 14.08], [-3.32, 3.84, 16.07], [-4.98, 2.88, 16.07], [-4.98, 2.88, 18.06], [-3.32, 3.84, 18.36], [-3.32, 3.84, 20.27], [-4.98, 2.88, 21.26], [-4.98, 4.79, 22.25], [-4.98, 4.79, 24.17], [-4.98, 2.87, 24.48], [-4.98, 4.8, 26.35], [-4.99, 2.88, 26.52], [-0.0, 5.75, 7.7], [-0.0, 1.92, 7.94], [-9.96, 1.92, 9.89], [-9.97, 5.75, 10.89], [-8.31, 0.96, 11.88], [-8.31, 0.96, 13.79], [0.0, 0.0, 14.08], [-8.31, 0.96, 16.07], [0.0, 0.0, 16.07], [0.0, 0.0, 18.06], [-8.31, 0.96, 18.36], [-8.31, 0.96, 20.27], [0.0, 0.0, 21.26], [-9.97, 1.92, 22.25], [-9.96, 1.92, 24.17], [-9.96, 0.0, 24.47], [-9.96, 1.92, 26.39], [-0.0, -0.0, 26.51], [-1.66, 2.88, 7.7], [-1.66, 4.79, 7.94], [-1.66, 4.79, 9.89], [-1.66, 2.88, 10.89], [-9.97, 3.83, 11.88], [0.0, 3.84, 13.79], [-1.66, 2.88, 14.08], [0.0, 3.84, 16.07], [-1.66, 2.88, 16.07], [-1.66, 2.88, 18.06], [0.0, 3.84, 18.36], [0.0, 3.84, 20.27], [-1.66, 2.88, 21.26], [-1.66, 4.79, 22.25], [-1.66, 4.79, 24.17], [-1.66, 2.87, 24.48], [-1.66, 4.79, 26.32], [-1.66, 2.88, 26.51], [-8.72, 4.28, 52.66], [-5.7, 1.39, 51.14], [-8.81, 1.39, 51.08], [-7.57, 1.4, 51.12], [-6.58, 4.28, 49.42], [-8.72, 1.41, 47.84], [-5.16, 4.29, 46.21], [-8.27, 4.28, 46.21], [-7.04, 4.29, 46.2], [-6.58, 1.41, 44.57], [-8.72, 4.29, 42.93], [-5.16, 1.41, 41.3], [-8.27, 1.41, 41.31], [-7.04, 1.41, 41.29], [-6.58, 4.29, 39.67], [-8.72, 1.41, 38.03], [-5.16, 4.29, 36.4], [-8.27, 4.28, 36.4], [-7.04, 4.29, 36.39], [-6.53, 1.4, 34.69], [-8.8, 4.27, 33.18], [-4.38, 1.35, 31.46], [-7.52, 0.97, 31.45], [-6.26, 0.88, 31.46], [-6.62, 3.71, 29.88], [-3.73, 4.28, 52.66], [-0.71, 1.39, 51.14], [-3.83, 1.39, 51.08], [-2.58, 1.4, 51.12], [-1.6, 4.28, 49.42], [-3.74, 1.41, 47.84], [-0.18, 4.29, 46.21], [-3.29, 4.28, 46.21], [-2.05, 4.29, 46.2], [-1.6, 1.41, 44.57], [-3.74, 4.29, 42.93], [-0.18, 1.41, 41.3], [-3.29, 1.41, 41.31], [-2.05, 1.41, 41.29], [-1.6, 4.29, 39.67], [-3.74, 1.41, 38.03], [-0.18, 4.29, 36.4], [-3.29, 4.28, 36.4], [-2.05, 4.29, 36.39], [-1.55, 1.43, 34.7], [-3.83, 4.31, 33.19], [-9.37, 1.49, 31.46], [-2.53, 1.86, 31.46], [-1.27, 1.95, 31.48], [-1.64, 4.87, 29.94]], "largest_force_eV_per_A": 0.058}, "notes_on_the_results": {"warnings": ["The slab of Al₅C₃N carries a field, by which its levels are put 0.13 eV lower at the interface than in its middle. The values are less sure for that.", "The slab of Cs₂PtC₂ carries a field, by which its levels are put 0.18 eV higher at the interface than in its middle. The values are less sure for that.", "In the slab of Cs₂PtC₂, the elements' potentials have shifted from the bulk's by amounts that differ by 0.39 eV, and their mean places its edges.", "In r²SCAN's narrower gaps the two crystals' bands overlap, so charge that passes between them may make the offsets too small.", "Alone, the slab of Cs₂PtC₂ has rearranged, moving an atom of C by 1.2 Å, much as in the joined cell. Its bare levels are that slab's, and the work is measured against it."]}, "run_times": ["structure search with the learned potential PET-MAD and D3 (158 atoms): 457 s on 16 vCPUs (Intel Xeon).", "r²SCAN+rVV10 potentials and edges of a bulk crystal in our DFT code, 2 runs (5 to 18 atoms): 6 to 10 s each on 16 vCPUs (AMD EPYC).", "HSE06 band edges of a bulk crystal in our DFT code, 2 runs (5 to 18 atoms): 8 s each on 16 vCPUs (AMD EPYC).", "r²SCAN+rVV10 relaxation of a slab in our DFT code, 5 runs (50 to 158 atoms): 69 to 922 s each on 16 vCPUs (Intel Xeon).", "r²SCAN+rVV10 single point of a slab in our DFT code, 5 runs (50 to 158 atoms): 35 to 124 s each on 16 vCPUs (Intel Xeon)."]}